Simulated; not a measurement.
{"reaction": "Ru(PhEt)(chd) + H → Ru(cyclo[CH2CHCHCHCHCH])(PhEt) + H2", "what": "Abstraction in the gas: H takes H from C.", "abbreviations": {"PhEt": "ethylbenzene, C8H10", "chd": "1,3-cyclohexadiene, C6H8"}, "about": "One reaction of two uncharged molecules in the gas. The first is a precursor for atomic layer or chemical vapour deposition, a fragment of one or the product of its earlier exchanges, and the other a co-reactant, etchant, by-product or radical that it may meet. Such reactions run where doses overlap, and are only analogues of those on a surface. The reaction was listed by rule, so the same pair may react faster in another way, and its molecules may never have been made. Each is taken as a monomer, though some, such as BH3 and many of Al's, dimerise. Formulas show which atoms are joined, and no multiple bonds.", "method": {"program": "PySCF 2.15.1, in Gaussian basis sets with density fitting. Elements beyond Kr have scalar-relativistic core potentials, and lighter ones no relativity.", "search": "The learned potential OrbMol-v2 searched each molecule's shapes, conformers and spins. It sought the path from random guesses with the bonds half made, and by drawing the free molecules together, and followed each saddle down on both sides. Isomers of one complex are taken to interconvert freely.", "structures": "The lowest few forms of each molecule and the lowest path's saddles were relaxed in ωB97X-D3(BJ), in def2-TZVP with def2-SVP on C and H. So were that path's intermediates, and the reactants' complex and the deepest one where the potential binds them by over 34 kJ/mol, in one whole spin. That functional also gave the harmonic vibrations (by finite differences), the dipoles, the Mayer bond orders and the Hirshfeld charges, whose free atoms are spherical, spin-restricted Hartree–Fock ones.", "energies": "Single points on those structures in def2-TZVPD, with no counterpoise correction. ωB97M-V is the main method, and each molecule has the spin that is lowest in it. Open shells are unrestricted, and so is a singlet saddle, pair's complex or molecule with a partly filled d shell, where ωB97X-D3(BJ) finds that lower. Those states were tested for stability only in that functional, from which the others start. The d⁰ molecules of Cr, Ru and Os were tested too, unless a doubt says otherwise, but are taken as open shells only where all four functionals prefer that by 8 kJ/mol or more, since exact exchange favours it. Other singlet molecules are restricted and untested. r²SCAN has no exact exchange, and usually puts barriers too low. Spin–orbit coupling is left out, but for the levels of free O, OH and halogen atoms, which are from separate first-order PBE0 runs in our DFT code.", "thermal_terms": "Ideal gases at 1 bar, of rigid rotors with unscaled harmonic vibrations, each in one conformer. The entropy of modes under about 100 cm⁻¹ is damped by Grimme's formula. All the methods share these terms.", "rates": "Transition-state theory from the free reactants over each saddle, with Eckart's tunnelling. That is in series with their meeting, as hard spheres 5 Å across, and with the products' parting, by detailed balance with such a meeting (or for a single product, with its falling apart at kT/h). They're forward rates, in the limit of high pressure, with any complex in a steady state. An error of 10 kJ/mol changes one eightfold at 300 °C. The shared entropies' error can be tenfold too, and isn't in the spread."}, "known_errors": ["Against measurements on small molecules, ωB97M-V missed three of our five marks. Its reaction enthalpies are off by 7 kJ/mol on average (8%) in 27 cases with no transition metal, which passed, and by 20 (24%) in 14 with one, which missed. Its 16 rates of abstraction are off threefold on average, which passed. Its 12 other rates are off twentyfold, and their changes between like cases by 106%, which missed. The worst are its only two of transition metals: Ti(NMe2)4 with NH3 is ten million times too slow, for no known reason, and Fe(CO)4 with H2, which changes spin, 20,000 times too fast. Its 20 activation energies are off by 7 kJ/mol (42%), which missed. In that order CCSD(T), which lacks that Ti case, is off by 6%, 16%, elevenfold, eightfold and 21%. Four more cases have no calculated rate. Nearly all the rates are of silanes and germanes, and none is of Mo, W, Ru, Rh or Ir, nor of an exchange between centres, a silylation, an addition to an oxo or a transfer of O.", "In 47 random cases with a rate, most of them small, a separate search from other random starts gave one over ten times higher in 1 (2%), by 300,000 times, and over ten times lower in 2.", "DFT refines only the potential's lowest saddle for a stage, unless that fails. "], "molecules": {"Ru(PhEt)(chd)": {"spin": "singlet", "reacting_bonds": ["C–H 1.11 Å, order 0.94"], "charges_e": ["Ru +0.32", "C -0.08"], "dipole_D": 2.2, "symmetry_number": 1}, "H": {"spin": "doublet", "dipole_D": 0.0, "symmetry_number": 1}, "Ru(cyclo[CH2CHCHCHCHCH])(PhEt)": {"spin": "doublet", "charges_e": ["Ru +0.29"], "dipole_D": 1.74, "symmetry_number": 1}, "H2": {"spin": "singlet", "reacting_bonds": ["H–H 0.76 Å, order 1.00"], "dipole_D": 0.0, "symmetry_number": 2}}, "reaction_enthalpy_at_298_K_kJ_mol": {"ωB97M-V": -76.4, "PW6B95-D3(BJ)": -83.4, "PBE0-D3(BJ)": -66.8, "r²SCAN-D4": -84.3, "range": "17.5 kJ/mol, 23% of their mean size", "signs": "agree"}, "of_which_zero_point_kJ_mol": -10.5, "reaction_entropy_at_298_K_J_mol_K": 28.7, "ωB97M-V_reaction_free_energy_at_1_bar_kJ_mol": {"100 °C": -87.1, "200 °C": -90.2, "300 °C": -93.3, "400 °C": -96.5}, "paths": [{"whole_spin": "doublet", "tries": 224, "path": "The lowest found. A lower one may exist.", "stages": [{"saddle_between": "the reactants' complex and the products' complex, by descents on the potential, whose saddle is like this one", "imaginary_mode_cm-1": "1172i", "enthalpy_over_the_free_reactants_at_298_K_kJ_mol": {"ωB97M-V": 11.1, "PW6B95-D3(BJ)": 1.3, "PBE0-D3(BJ)": -2.1, "r²SCAN-D4": -18.1, "range": "29.2 kJ/mol, 358% of their mean size", "signs": "differ"}, "of_which_zero_point_kJ_mol": -6.4, "entropy_at_298_K_J_mol_K": -102.7, "parting": ["C–H 1.29 Å, order 0.55"], "forming": ["H–H 1.00 Å, order 0.40"], "charge_on_the_first_reactants_atoms_e": 0.05, "spin_on_them": 0.55, "structure_Å": "Ru 0.00 0.00 0.00; C 0.24 -3.46 -3.11; H 1.25 -3.25 -3.51; H -0.49 -3.02 -3.81; H 0.10 -4.55 -3.12; C 0.06 -2.89 -1.70; H -0.94 -3.13 -1.32; H 0.78 -3.36 -1.01; C 0.25 -1.39 -1.68; C 1.52 -0.83 -1.38; H 2.36 -1.49 -1.14; C 1.68 0.58 -1.29; H 2.65 1.00 -1.00; C 0.59 1.44 -1.59; H 0.70 2.52 -1.50; C -0.67 0.88 -1.89; H -1.53 1.54 -2.03; C -0.86 -0.53 -1.94; H -1.84 -0.95 -2.14; C 0.49 -0.41 2.02; H 1.51 -0.61 2.35; C -0.04 0.91 1.91; H 0.57 1.79 2.14; C -1.36 0.95 1.34; H -1.73 1.95 1.07; C -2.42 0.00 1.87; H -2.75 0.29 2.89; H -3.32 0.05 1.23; C -1.86 -1.41 1.87; H -2.15 -2.04 2.73; H -2.44 -2.04 0.91; C -0.40 -1.44 1.52; H 0.04 -2.44 1.42; H -2.92 -2.47 0.13"}], "lowest_complexes_found": [{"what": "the reactants' complex", "enthalpy_over_the_free_reactants_at_298_K_kJ_mol": {"ωB97M-V": -77.7, "PW6B95-D3(BJ)": -76.2, "PBE0-D3(BJ)": -77.7, "r²SCAN-D4": -93.4, "range": "17.2 kJ/mol, 21% of their mean size", "signs": "agree"}, "entropy_at_298_K_J_mol_K": -97.2, "parting": ["C–H 1.10 Å, order 0.94"], "forming": ["H–H 2.55 Å, order 0.00"], "other_bonds_between_the_two": ["Ru–H 1.56 Å, order 0.83"], "charge_on_the_first_reactants_atoms_e": 0.07, "spin_on_them": 1.0}]}], "rates": {"°C": [100, 200, 300, 400], "log10_rate_constant_cm3_per_molecule_and_s": {"ωB97M-V": [-13.0, -12.6, -12.3, -12.0], "PW6B95-D3(BJ)": [-11.7, -11.6, -11.4, -11.3], "PBE0-D3(BJ)": [-11.4, -11.3, -11.2, -11.1], "r²SCAN-D4": [-9.3, -9.6, -9.8, -9.9], "range": [3.7, 3.0, 2.5, 2.1]}, "ωB97M-V_log10_chance_per_collision": [-4.3, -4.0, -3.7, -3.5], "ωB97M-V_limited_at_300_°C_by": "a saddle", "ωB97M-V_tunnelling_factor_at_the_highest_saddle": [2.2, 1.7, 1.4, 1.3]}, "run_times": ["search over shapes, conformers and spins, with the learned potential OrbMol-v2, 2 runs (32 to 33 atoms): 222 to 227 s each on 16 vCPUs (AMD EPYC).", "ωB97X-D3(BJ) relaxations and vibrations, and single points in four functionals, in PySCF, 2 runs (32 to 33 atoms): 4,570 to 13,880 s each on 16 vCPUs (AMD EPYC, Intel Xeon).", "ωB97X-D3(BJ) relaxations and vibrations, and single points in four functionals, in PySCF, 2 runs (1 to 2 atoms): 3 to 8 s each on 4 vCPUs (AMD EPYC).", "search over shapes, conformers and spins, with the learned potential OrbMol-v2 (2 atoms): 12 s on 4 vCPUs (Intel Xeon).", "search for a reaction's path, with the learned potential OrbMol-v2, 2 runs (34 atoms): 703 to 1,032 s each on 16 vCPUs (Intel Xeon).", "ωB97X-D3(BJ) saddle search and vibrations, and single points in four functionals, in PySCF (34 atoms): 8,017 s on 16 vCPUs (AMD EPYC).", "ωB97X-D3(BJ) relaxation of a complex, its vibrations, and single points in four functionals, in PySCF (34 atoms): 9,970 s on 16 vCPUs (AMD EPYC)."]}